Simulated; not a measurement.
{"material": "P6₃mc CdS(10-10) on P-3m1 CaMg₂As₂(10-11)", "family": "junctions of semiconductors and insulators", "design": {"substrate": "CaMg2As2", "film": "CdS", "fit": 1}, "method": "One abrupt interface between two stoichiometric slabs in vacuum, at 0 K, with the film strained to the substrate. Indices are on the axes of each space group's standard setting. Each crystal was relaxed beforehand in r²SCAN+rVV10 in VASP. The learned potential PET-MAD ranked its faces and endings, and with D3 chose the arrangement, and but for magnetic metals and some other magnets set the film's thinning and inner displacements and each slab's far face, which DFT holds as they are. r²SCAN+rVV10 in our DFT code (PAW, 480 eV, dipole correction) relaxed up to 6 Å on each side of the interface, and the same atoms of each slab alone, for up to three pairs of endings. The values are those of the pair with the highest work of separation less the cost of its two cuts, which is the potential's less what the bare slabs gain in DFT. Band edges are those of the unstrained bulk crystals in HSE06, plus any spin–orbit shift from r²SCAN in VASP, lined up by the atoms' potentials in each slab's middle, and followed to the interface along any field there.", "check_against_measurements": {"summary": "The valence offsets were compared with published measurements on 103 pairs, whatever face was measured, and the conduction offsets on 40, many of them derived from measured gaps. They were 0.91 and 0.93 eV off (root mean square). Half of the valence offsets were within 0.38 eV, but 19 missed by over 1 eV, and the worst by 3.9 eV. Sorted afterwards, those with a face that is said to be made neutral by a partly filled plane, or with a warning of a field, did no better than predicting no change, and those with a gap of over 6 eV were about 1.2 eV off. The work and the dipole are unchecked. About a fifth of the library was added after this comparison: most of its magnets, ordered alloys and semimetals, every crystal of over 24 atoms, and those with Pr, Nd or a noble gas.", "properties": {"valence offset": {"bar": "missed, with a mean error in a change of 0.92 eV, against a bar of 0.35 and 1.76 for predicting no change", "least_change_taken_as_resolved": "0.95 eV"}, "conduction offset": {"bar": "missed, with a mean error in a change of 0.70 eV, against a bar of 0.35 and 1.42 for predicting no change", "least_change_taken_as_resolved": "0.95 eV"}}}, "warnings": ["Nothing tests how far the two crystals would react in time, or whether this interface could be grown. Other faces, endings or oxygen contents can give very different values."], "substrate": {"formula": "CaMg2As2", "space_group": "P-3m1", "lattice_lengths_A": [4.335, 4.335, 7.099], "face": "(10-11)", "cells_in_the_ending": 1, "outer_planes_before_relaxing": "Mg, CaAs at 0.9 Å, As at 1.3 Å, Mg at 2.0 Å", "on_the_relaxed_bare_face": "each element's outermost atom lies at a depth of 0.0 Å for Mg, 0.4 Å for As and 0.8 Å for Ca", "hse06_gap_eV": 1.84, "r2scan_rvv10_gap_without_spin_orbit_coupling_eV": 1.64, "spin_orbit_coupling_included": true, "bare_ionisation_energy_eV": 4.03, "bare_electron_affinity_eV": 2.18}, "film": {"formula": "CdS", "space_group": "P6_3mc", "lattice_lengths_A": [4.149, 4.149, 6.761], "face": "(10-10)", "cells_in_the_ending": 1, "outer_planes_before_relaxing": "CdS, CdS at 1.2 Å", "on_the_relaxed_bare_face": "each element's outermost atom lies at a depth of 0.0 Å for S and 0.9 Å for Cd", "note": "The lattice lengths are the unstrained crystal's, and the bare levels the strained film's.", "hse06_gap_eV": 2.19, "r2scan_rvv10_gap_without_spin_orbit_coupling_eV": 1.59, "spin_orbit_coupling_included": true, "bare_ionisation_energy_eV": 6.75, "bare_electron_affinity_eV": 4.56}, "fit": "4 cells of CdS(10-10) on 3 of CaMg₂As₂(10-11), with [2-423] along [1-10-1], in 104.5 Å² and 186 atoms; the film is strained by −3.2% and −3.8% in the plane and +4.2% along its normal", "values": {"valence_offset_eV": -1.07, "conduction_offset_eV": -0.72, "work_of_separation_J_per_m2": 0.72, "shortest_distance_across_A": 2.43, "interface_dipole_eV": 1.65, "alignment": "staggered (type II), with the lower conduction edge in CdS and the higher valence edge in CaMg₂As₂"}, "standard_errors": {}, "definitions": {"valence_offset_eV": "The film's valence edge less the substrate's.", "conduction_offset_eV": "The film's conduction edge less the substrate's.", "work_of_separation_J_per_m2": "The energy to part the interface into two relaxed slabs, with the film still strained.", "shortest_distance_across_A": "The shortest distance between an atom of the substrate and one of the film.", "interface_dipole_eV": "How far joining raises the film's levels against the substrate's, from where a common vacuum level puts them."}, "search": ["the learned potential PET-MAD, with D3's dispersion, relaxed 32 placings, and has a work of separation of 0.78 J/m² for this one", "CaMg₂As₂ ends, before relaxing and in one cell of its face, in Mg, CaAs at 0.9 Å, As at 1.3 Å, Mg at 2.0 Å", "CdS ends, before relaxing and in one cell of its face, in CdS, CdS at 1.2 Å"], "other_endings": [], "bonding": "shortest distance across 2.43 Å (S–Mg, the film's atom first); contacts within 1.17 times their covalent radii and 0.7 Å of both atoms' shortest: S–Mg 2.9 per nm² at 2.43–2.81 Å, Cd–As 3.8 per nm² at 2.72–2.78 Å, S–Ca 1.9 per nm² at 2.81–2.83 Å, Cd–Mg 1.9 per nm² at 2.94–3.11 Å, Cd–Ca 1.0 per nm² at 3.40 Å", "structure": {"cell_A": [[-6.503, -8.031, 0.0], [6.503, -8.031, 0.0], [0.0, 0.0, 53.76]], "symbols": "Mg As Ca As Mg Mg As Ca As Mg Mg As Ca As Mg Mg As Ca As Mg Mg As Ca As Mg Mg As Ca As Mg Mg As Ca As Mg Mg As Ca As Mg Mg As Ca As Mg Mg As Ca As Mg Mg As Ca As Mg Mg As Ca As Mg Mg As Ca As Mg Mg As Ca As Mg Mg As Ca As Mg Mg As Ca As Mg Mg As Ca As Mg Mg As Ca As Mg Cd S Cd S Cd S Cd S Cd S Cd S Cd S Cd S Cd S Cd S Cd S Cd S Cd S Cd S Cd S Cd S Cd S Cd S Cd S Cd S Cd S Cd S Cd S Cd S Cd S Cd S Cd S Cd S Cd S Cd S Cd S Cd S Cd S Cd S Cd S Cd S Cd S Cd S Cd S Cd S Cd S Cd S Cd S Cd S Cd S Cd S Cd S Cd S", "substrate_atoms": 90, "positions_from_the_learned_potential_A": [[-0.0, -4.22, 6.75], [-2.17, -2.89, 7.18], [-0.0, -0.7, 7.55], [-0.0, -6.64, 7.73], [-2.17, -5.38, 8.54], [4.33, -10.52, 9.8], [-0.0, -1.15, 10.52], [-0.0, -7.01, 10.81], [-2.17, -4.87, 11.12], [0.0, -3.55, 11.81], [-0.0, -0.7, 13.13], [0.0, -7.42, 13.85], [-2.17, -5.27, 14.13], [-0.0, -3.11, 14.4], [4.34, -9.83, 15.13], [-0.0, -6.98, 16.45], [-2.17, -5.67, 17.17], [0.0, -3.51, 17.45], [4.34, -9.38, 17.72], [0.0, -0.04, 18.45], [-2.17, -5.22, 19.77], [-0.02, -3.91, 20.48], [4.35, -9.75, 20.75], [-2.17, -7.64, 20.99], [-0.03, -6.31, 21.73], [-0.01, -3.4, 23.07], [4.36, -10.06, 23.95], [-2.28, -8.02, 23.93], [-0.11, -5.83, 24.3], [-2.27, -4.38, 25.14], [-2.17, -12.25, 6.75], [2.17, -2.89, 7.18], [-2.17, -8.73, 7.55], [4.33, -6.64, 7.73], [2.17, -5.38, 8.54], [-4.34, -10.52, 9.8], [-2.17, -9.19, 10.52], [4.34, -7.01, 10.81], [2.17, -4.87, 11.12], [-2.17, -11.58, 11.81], [-2.17, -8.73, 13.13], [4.34, -7.42, 13.85], [2.17, -5.27, 14.13], [-2.17, -11.14, 14.4], [-4.34, -9.83, 15.13], [4.34, -6.98, 16.45], [2.17, -5.67, 17.17], [-2.17, -11.54, 17.45], [-4.34, -9.38, 17.72], [-2.17, -8.07, 18.45], [2.17, -5.22, 19.77], [-2.15, -11.98, 20.47], [-4.32, -9.83, 20.76], [2.16, -7.63, 21.09], [4.35, -6.35, 21.79], [-2.17, -11.54, 23.06], [-4.28, -10.26, 23.69], [2.11, -8.04, 24.24], [4.38, -5.9, 24.41], [2.13, -4.53, 25.0], [2.17, -12.25, 6.75], [-0.0, -10.92, 7.18], [2.17, -8.73, 7.55], [-4.34, -6.64, 7.73], [-0.0, -13.41, 8.54], [-0.0, -10.52, 9.8], [2.17, -9.19, 10.52], [-4.34, -7.01, 10.81], [-0.0, -12.9, 11.12], [2.17, -11.58, 11.81], [2.17, -8.73, 13.13], [-4.34, -7.42, 13.85], [0.0, -13.3, 14.13], [2.17, -11.14, 14.4], [0.0, -9.83, 15.13], [-4.34, -6.98, 16.45], [0.0, -13.7, 17.17], [2.17, -11.54, 17.45], [-0.0, -9.38, 17.72], [2.17, -8.07, 18.45], [-0.0, -13.25, 19.77], [2.17, -11.88, 20.47], [-0.03, -9.78, 20.76], [0.02, -15.67, 21.04], [-4.32, -6.28, 21.68], [2.2, -11.42, 23.07], [-0.09, -10.18, 23.9], [-6.25, -8.08, 24.12], [-4.21, -5.83, 24.2], [0.16, -12.66, 24.96], [2.5, -5.13, 46.16], [-1.77, -5.13, 47.01], [-1.22, -7.13, 45.63], [1.32, -7.14, 45.36], [2.09, -3.12, 42.95], [-1.91, -3.13, 43.13], [-1.25, -5.14, 41.75], [1.28, -5.13, 41.71], [2.01, -5.14, 39.29], [-1.97, -5.13, 39.33], [-1.25, -7.14, 38.01], [1.28, -7.14, 37.96], [2.01, -3.13, 35.55], [-1.97, -3.12, 35.59], [-1.25, -5.14, 34.26], [1.28, -5.13, 34.22], [2.01, -5.14, 31.81], [-1.97, -5.13, 31.85], [-1.55, -7.16, 30.37], [0.99, -7.14, 30.73], [1.91, -2.61, 28.18], [-1.93, -3.66, 27.81], [-0.52, -5.85, 27.0], [1.77, -5.04, 27.38], [-4.0, -9.15, 46.16], [4.74, -9.14, 47.01], [-1.22, -3.12, 45.63], [1.32, -3.12, 45.36], [-4.42, -7.14, 42.95], [4.6, -7.14, 43.13], [5.26, -9.15, 41.75], [-5.23, -9.15, 41.71], [-4.5, -9.15, 39.29], [4.53, -9.14, 39.33], [-1.25, -3.13, 38.01], [1.28, -3.12, 37.96], [-4.5, -7.15, 35.55], [4.53, -7.14, 35.59], [5.26, -9.15, 34.26], [-5.23, -9.15, 34.22], [-4.5, -9.15, 31.81], [4.53, -9.14, 31.85], [-1.33, -3.14, 30.43], [1.18, -3.1, 30.53], [-4.56, -6.98, 27.84], [4.59, -7.56, 28.36], [4.9, -9.43, 26.61], [-5.57, -8.95, 26.69], [-4.0, -5.13, 46.16], [-1.77, -13.16, 47.01], [5.29, -7.13, 45.63], [-5.18, -7.14, 45.36], [2.09, -11.16, 42.95], [-1.91, -11.16, 43.13], [-1.25, -13.17, 41.75], [1.28, -13.16, 41.71], [2.01, -13.17, 39.29], [-1.97, -13.16, 39.33], [5.26, -7.14, 38.01], [-5.23, -7.14, 37.96], [2.01, -11.16, 35.55], [-1.97, -11.15, 35.59], [-1.25, -13.17, 34.26], [1.28, -13.16, 34.22], [2.01, -13.17, 31.81], [-1.97, -13.16, 31.85], [5.49, -7.14, 30.67], [-5.03, -7.14, 30.4], [2.12, -11.13, 28.16], [-2.09, -11.06, 28.11], [-1.91, -13.42, 27.14], [0.67, -12.96, 27.31], [2.5, -9.15, 46.16], [-1.77, -9.14, 47.01], [-1.22, -11.15, 45.63], [1.32, -11.15, 45.36], [2.09, -7.14, 42.95], [-1.91, -7.14, 43.13], [-1.25, -9.15, 41.75], [1.28, -9.15, 41.71], [2.01, -9.15, 39.29], [-1.97, -9.14, 39.33], [-1.25, -11.16, 38.01], [1.28, -11.15, 37.96], [2.01, -7.15, 35.55], [-1.97, -7.14, 35.59], [-1.25, -9.15, 34.26], [1.28, -9.15, 34.22], [2.01, -9.15, 31.81], [-1.97, -9.14, 31.85], [-1.24, -11.14, 30.49], [1.29, -11.13, 30.52], [2.15, -7.3, 28.61], [-2.03, -7.56, 27.88], [-0.72, -9.67, 26.55], [1.69, -8.99, 26.86]], "relaxed_positions_A": [[-0.0, -4.22, 6.75], [-2.17, -2.89, 7.18], [-0.0, -0.7, 7.55], [-0.0, -6.64, 7.73], [-2.17, -5.38, 8.54], [4.33, -10.52, 9.8], [-0.0, -1.15, 10.52], [-0.0, -7.01, 10.81], [-2.17, -4.87, 11.12], [0.0, -3.55, 11.81], [0.0, -0.7, 13.13], [0.0, -7.42, 13.85], [-2.17, -5.27, 14.13], [0.0, -3.11, 14.4], [4.34, -9.83, 15.13], [0.0, -6.98, 16.45], [-2.17, -5.67, 17.17], [0.0, -3.51, 17.45], [4.34, -9.38, 17.72], [0.0, -0.04, 18.45], [-2.17, -5.22, 19.77], [-0.02, -3.91, 20.49], [4.35, -9.75, 20.76], [-2.17, -7.64, 20.99], [-0.03, -6.31, 21.73], [-0.01, -3.41, 23.08], [4.37, -10.07, 23.96], [-2.28, -8.03, 23.92], [-0.12, -5.84, 24.31], [-2.28, -4.39, 25.15], [-2.17, -12.25, 6.75], [2.17, -2.89, 7.18], [-2.17, -8.73, 7.55], [4.33, -6.64, 7.73], [2.17, -5.38, 8.54], [-4.34, -10.52, 9.8], [-2.17, -9.19, 10.52], [4.34, -7.01, 10.81], [2.17, -4.87, 11.12], [-2.17, -11.58, 11.81], [-2.17, -8.73, 13.13], [4.34, -7.42, 13.85], [2.17, -5.27, 14.13], [-2.17, -11.14, 14.4], [-4.34, -9.83, 15.13], [4.34, -6.98, 16.45], [2.17, -5.67, 17.17], [-2.17, -11.54, 17.45], [-4.34, -9.38, 17.72], [-2.17, -8.07, 18.45], [2.17, -5.22, 19.77], [-2.15, -11.98, 20.47], [-4.33, -9.83, 20.76], [2.16, -7.63, 21.09], [4.35, -6.34, 21.8], [-2.18, -11.54, 23.07], [-4.29, -10.26, 23.71], [2.11, -8.05, 24.23], [4.37, -5.9, 24.44], [2.12, -4.53, 25.02], [2.17, -12.25, 6.75], [-0.0, -10.92, 7.18], [2.17, -8.73, 7.55], [-4.34, -6.64, 7.73], [-0.0, -13.41, 8.54], [-0.0, -10.52, 9.8], [2.17, -9.19, 10.52], [-4.34, -7.01, 10.81], [-0.0, -12.9, 11.12], [2.17, -11.58, 11.81], [2.17, -8.73, 13.13], [-4.34, -7.42, 13.85], [0.0, -13.3, 14.13], [2.17, -11.14, 14.4], [0.0, -9.83, 15.13], [-4.34, -6.98, 16.45], [0.0, -13.7, 17.17], [2.17, -11.54, 17.45], [0.0, -9.38, 17.72], [2.17, -8.07, 18.45], [0.0, -13.25, 19.77], [2.17, -11.88, 20.49], [-0.03, -9.78, 20.76], [0.02, -15.66, 21.05], [-4.32, -6.28, 21.69], [2.2, -11.43, 23.09], [-0.1, -10.19, 23.91], [-6.25, -8.08, 24.11], [-4.21, -5.84, 24.22], [0.16, -12.66, 24.98], [2.5, -5.13, 46.18], [-1.76, -5.13, 47.03], [-1.21, -7.14, 45.65], [1.32, -7.14, 45.38], [2.09, -3.13, 42.97], [-1.9, -3.13, 43.15], [-1.24, -5.14, 41.77], [1.28, -5.13, 41.73], [2.01, -5.14, 39.31], [-1.97, -5.13, 39.35], [-1.24, -7.14, 38.03], [1.28, -7.14, 37.98], [2.01, -3.13, 35.57], [-1.97, -3.12, 35.61], [-1.24, -5.14, 34.28], [1.28, -5.13, 34.24], [2.01, -5.14, 31.83], [-1.97, -5.13, 31.87], [-1.55, -7.16, 30.38], [0.99, -7.14, 30.75], [1.92, -2.59, 28.2], [-1.93, -3.66, 27.84], [-0.52, -5.84, 27.0], [1.77, -5.02, 27.41], [-4.0, -9.15, 46.18], [4.74, -9.14, 47.03], [-1.21, -3.12, 45.65], [1.32, -3.13, 45.38], [-4.41, -7.14, 42.97], [4.6, -7.14, 43.15], [5.26, -9.15, 41.77], [-5.22, -9.15, 41.73], [-4.49, -9.16, 39.31], [4.53, -9.15, 39.35], [-1.24, -3.13, 38.03], [1.28, -3.13, 37.98], [-4.49, -7.15, 35.57], [4.53, -7.14, 35.61], [5.26, -9.15, 34.28], [-5.22, -9.15, 34.24], [-4.49, -9.16, 31.83], [4.53, -9.15, 31.87], [-1.32, -3.14, 30.44], [1.19, -3.1, 30.55], [-4.56, -6.98, 27.84], [4.59, -7.58, 28.38], [4.9, -9.44, 26.61], [-5.58, -8.95, 26.7], [-4.0, -5.13, 46.18], [-1.76, -13.16, 47.03], [5.29, -7.14, 45.65], [-5.18, -7.14, 45.38], [2.09, -11.16, 42.97], [-1.9, -11.16, 43.15], [-1.24, -13.17, 41.77], [1.28, -13.16, 41.73], [2.01, -13.17, 39.31], [-1.97, -13.16, 39.35], [5.26, -7.14, 38.03], [-5.22, -7.14, 37.98], [2.01, -11.16, 35.57], [-1.97, -11.15, 35.61], [-1.24, -13.17, 34.28], [1.28, -13.16, 34.24], [2.01, -13.17, 31.83], [-1.97, -13.16, 31.87], [5.5, -7.14, 30.68], [-5.02, -7.14, 30.42], [2.12, -11.11, 28.16], [-2.08, -11.05, 28.13], [-1.91, -13.42, 27.16], [0.67, -12.95, 27.34], [2.5, -9.15, 46.18], [-1.76, -9.14, 47.03], [-1.21, -11.15, 45.65], [1.32, -11.16, 45.38], [2.09, -7.14, 42.97], [-1.9, -7.14, 43.15], [-1.24, -9.15, 41.77], [1.28, -9.15, 41.73], [2.01, -9.16, 39.31], [-1.97, -9.15, 39.35], [-1.24, -11.16, 38.03], [1.28, -11.16, 37.98], [2.01, -7.15, 35.57], [-1.97, -7.14, 35.61], [-1.24, -9.15, 34.28], [1.28, -9.15, 34.24], [2.01, -9.16, 31.83], [-1.97, -9.15, 31.87], [-1.23, -11.14, 30.51], [1.3, -11.14, 30.54], [2.14, -7.28, 28.63], [-2.03, -7.56, 27.88], [-0.72, -9.67, 26.56], [1.68, -8.98, 26.87]], "largest_force_eV_per_A": 0.023}, "run_times": ["structure search with the learned potential PET-MAD and D3 (186 atoms): 175 s on 16 vCPUs (AMD EPYC).", "r²SCAN+rVV10 potentials and edges of a bulk crystal in our DFT code, 2 runs (4 to 5 atoms): 5 to 8 s each on 16 vCPUs (AMD EPYC, Intel Xeon).", "HSE06 band edges of a bulk crystal in our DFT code, 2 runs (4 to 5 atoms): 8 to 23 s each on 16 vCPUs (AMD EPYC, Intel Xeon).", "r²SCAN+rVV10 relaxation of a slab in our DFT code, 3 runs (90 to 186 atoms): 42 to 1,037 s each on 16 vCPUs (AMD EPYC, Intel Xeon).", "r²SCAN+rVV10 single point of a slab in our DFT code, 3 runs (90 to 186 atoms): 26 to 197 s each on 16 vCPUs (AMD EPYC, Intel Xeon)."]}